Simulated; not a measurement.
{"material": "Fm-3m Cu(110) on Pbcm PbO(100)", "family": "metals on semiconductors and insulators", "design": {"substrate": "PbO", "film": "Cu", "fit": 1}, "method": "One abrupt interface between two stoichiometric slabs in vacuum, at 0 K, with the film strained to the substrate. Indices are on the axes of each space group's standard setting. Each crystal was relaxed beforehand in r²SCAN+rVV10 in VASP. The learned potential PET-MAD ranked its faces and endings, and with D3 chose the arrangement, and but for magnetic metals and some other magnets set the film's thinning and inner displacements and each slab's far face, which DFT holds as they are. r²SCAN+rVV10 in our DFT code (PAW, 480 eV, dipole correction) relaxed up to 6 Å on each side of the interface, and the same atoms of each slab alone, for up to three pairs of endings. The values are those of the pair with the highest work of separation less the cost of its two cuts, which is the potential's less what the bare slabs gain in DFT. Band edges are those of the unstrained bulk crystals in HSE06, plus any spin–orbit shift from r²SCAN in VASP, lined up by the atoms' potentials in each slab's middle, and followed to the interface along any field there.", "check_against_measurements": {"summary": "The barriers were compared with published measurements on 249 pairs, whatever face was measured and with a pair's two barriers related by its measured gap, and were 0.45 eV off for electrons and 0.53 for holes (root mean square), with the largest misses on wide gaps. Their differences between two substrates under one metal beat predicting none, though for electrons only narrowly without the gaps of over 5 eV, but those between two metals on one substrate didn't: they were 0.44 eV off against 0.38, though 70% of those measured at 0.2 eV or more had the right sign. The works were compared with those of 62 pairs, mostly from liquid drops on ceramics or glass and then raised by 28% (the median by which the solid metals' calculated surface energies exceed their liquids' measured surface tensions), and were 0.76 J/m² too high on average, most of all on nitrides, SiC and diamond, and their differences were worse than predicting none (1.04 against 0.54 J/m²). The dipole is unchecked. Where two metals' barriers were calculated to differ by 0.65 eV or more, the measured difference was typically a third of that, so a ranking of metals is the calculation's, and may not hold in real contacts. The 25 electron barriers that were calculated at 0.6 eV or less, with 1.5 eV or more for holes, were 0.5 eV too low on average. About a fifth of the library was added after this comparison: most of its magnets, ordered alloys and semimetals, every crystal of over 24 atoms, and those with Pr, Nd or a noble gas. Eleven electron barriers with those metals, seven of them Cr's, were then 0.77 eV off, or 0.43 without Cr on BN, which was 2.2 eV too low. Three more were stopped unfinished.", "properties": {"electron barrier": {"bar": "missed, with an error in a change of substrate of 0.63 eV, against a bar of 0.40 and 1.31 for predicting no change", "least_change_taken_as_resolved": "0.65 eV"}, "hole barrier": {"bar": "missed, with an error in a change of substrate of 0.80 eV, against a bar of 0.40 and 1.71 for predicting no change", "least_change_taken_as_resolved": "0.8 eV"}}, "failed": {"a barrier's change between two metals on one substrate": "an error of 0.44 eV, against a bar of 0.40 and 0.38 for predicting no change", "work of separation": "an error in a change of 1.04 J/m², against a bar of 0.45 and 0.54 for predicting no change"}}, "known_limit": "Against measurements of liquid metals on crystals with a gap, this method's works of separation did worse than predicting no change. They are those of ideal, clean faces, and can be many times the measured ones, above all on diamond, SiC and nitrides.", "warnings": ["Nothing tests how far the two crystals would react in time, or whether this interface could be grown. Other faces, endings or oxygen contents can give very different values."], "substrate": {"formula": "PbO", "space_group": "Pbcm", "lattice_lengths_A": [5.915, 5.502, 4.724], "face": "(100)", "cells_in_the_ending": 1, "outer_planes_before_relaxing": "Pb₂, O₂ at 0.6 Å, O₂ at 2.2 Å, Pb₂ at 2.7 Å", "on_the_relaxed_bare_face": "each element's outermost atom lies at a depth of 0.0 Å for Pb and 0.6 Å for O", "hse06_gap_eV": 2.9, "r2scan_rvv10_gap_without_spin_orbit_coupling_eV": 2.45, "spin_orbit_coupling_included": true, "bare_ionisation_energy_eV": 5.45, "bare_electron_affinity_eV": 2.55}, "film": {"formula": "Cu", "space_group": "Fm-3m", "lattice_lengths_A": [3.569, 3.569, 3.569], "face": "(110)", "cells_in_the_ending": 1, "outer_planes_before_relaxing": "Cu, Cu at 1.3 Å, Cu at 2.5 Å", "note": "The lattice lengths are the unstrained crystal's, and the bare levels the strained film's.", "bare_work_function_eV": 4.57}, "fit": "9 cells of Cu(110) on 3 of PbO(100), with [1-10] along [01-1], in 78.0 Å² and 186 atoms; the film is strained by +1.2% and −5.0% in the plane and +1.3% along its normal", "values": {"electron_barrier_eV": 0.8, "hole_barrier_eV": 2.1, "work_of_separation_J_per_m2": 0.81, "shortest_distance_across_A": 2.65, "interface_dipole_eV": 1.22}, "standard_errors": {}, "definitions": {"electron_barrier_eV": "The substrate's conduction edge less the Fermi level.", "hole_barrier_eV": "The Fermi level less the substrate's valence edge.", "work_of_separation_J_per_m2": "The energy to part the interface into two relaxed slabs, with the film still strained.", "shortest_distance_across_A": "The shortest distance between an atom of the substrate and one of the film.", "interface_dipole_eV": "How far joining raises the film's levels against the substrate's, from where a common vacuum level puts them."}, "search": ["the learned potential PET-MAD, with D3's dispersion, relaxed 32 placings, and has a work of separation of 1.02 J/m² for this one", "PbO ends, before relaxing and in one cell of its face, in Pb₂, O₂ at 0.6 Å, O₂ at 2.2 Å, Pb₂ at 2.7 Å"], "other_endings": [], "bonding": "shortest distance across 2.65 Å (Cu–Pb, the film's atom first); contacts within 1.17 times their covalent radii and 0.7 Å of both atoms' shortest: Cu–Pb 11.5 per nm² at 2.65–3.17 Å", "structure": {"cell_A": [[4.724, 5.502, 0.0], [-9.448, 5.502, 0.0], [0.0, 0.0, 48.0]], "symbols": "Pb Pb O O O O Pb Pb Pb Pb O O O O Pb Pb Pb Pb O O O O Pb Pb Pb Pb O O O O Pb Pb Pb Pb O O O O Pb Pb Pb Pb O O O O Pb Pb Pb Pb O O O O Pb Pb Pb Pb O O O O Pb Pb Pb Pb O O O O Pb Pb Pb Pb O O O O Pb Pb Pb Pb O O O O Pb Pb Pb Pb O O O O Pb Pb Cu Cu Cu Cu Cu Cu Cu Cu Cu Cu Cu Cu Cu Cu Cu Cu Cu Cu Cu Cu Cu Cu Cu Cu Cu Cu Cu Cu Cu Cu Cu Cu Cu Cu Cu Cu Cu Cu Cu Cu Cu Cu Cu Cu Cu Cu Cu Cu Cu Cu Cu Cu Cu Cu Cu Cu Cu Cu Cu Cu Cu Cu Cu Cu Cu Cu Cu Cu Cu Cu Cu Cu Cu Cu Cu Cu Cu Cu Cu Cu Cu Cu Cu Cu Cu Cu Cu Cu Cu Cu", "substrate_atoms": 96, "positions_from_the_learned_potential_A": [[-1.17, 8.29, 6.87], [-8.25, 5.42, 6.87], [-5.89, 4.98, 7.43], [-3.53, 8.73, 7.43], [-3.53, 5.99, 9.02], [-1.17, 7.73, 9.03], [-3.53, 8.17, 9.59], [-1.17, 5.54, 9.59], [-1.18, 8.31, 12.8], [-8.27, 5.44, 12.8], [-5.9, 5.0, 13.37], [-3.54, 8.76, 13.37], [-3.54, 6.01, 14.96], [-1.18, 7.75, 14.96], [-3.54, 8.2, 15.53], [-1.18, 5.56, 15.53], [-1.18, 8.31, 18.72], [-8.27, 5.44, 18.72], [-5.9, 5.0, 19.29], [-3.54, 8.76, 19.29], [-3.54, 6.01, 20.88], [-1.18, 7.75, 20.88], [-3.54, 8.2, 21.45], [-1.18, 5.56, 21.45], [-1.18, 8.41, 24.63], [-8.27, 5.54, 24.63], [-5.93, 5.1, 25.21], [-3.57, 8.86, 25.21], [-3.57, 6.08, 26.8], [-1.22, 7.87, 26.79], [-3.53, 8.27, 27.36], [-1.17, 5.68, 27.35], [-5.89, 8.29, 6.87], [1.19, 5.42, 6.87], [3.56, 4.98, 7.43], [1.19, 3.23, 7.43], [-8.26, 5.99, 9.02], [-5.89, 7.73, 9.03], [1.2, 2.67, 9.59], [-5.89, 5.54, 9.59], [-5.9, 8.31, 12.8], [1.18, 5.44, 12.8], [3.54, 5.0, 13.37], [1.18, 3.25, 13.37], [-8.27, 6.01, 14.96], [-5.9, 7.75, 14.96], [1.18, 2.69, 15.53], [-5.9, 5.56, 15.53], [-5.9, 8.31, 18.72], [1.18, 5.44, 18.72], [3.54, 5.0, 19.29], [1.18, 3.25, 19.29], [-8.27, 6.01, 20.88], [-5.9, 7.75, 20.88], [1.18, 2.69, 21.45], [-5.9, 5.56, 21.45], [-5.91, 8.41, 24.63], [1.18, 5.54, 24.62], [3.52, 5.1, 25.21], [1.16, 3.36, 25.22], [-8.3, 6.1, 26.8], [-5.94, 7.86, 26.8], [1.2, 2.78, 27.37], [-5.9, 5.67, 27.37], [-1.17, 2.79, 6.87], [-3.53, 5.42, 6.87], [-1.17, 4.98, 7.43], [-3.53, 3.23, 7.43], [1.19, 5.99, 9.02], [-1.17, 2.22, 9.03], [-3.53, 2.67, 9.59], [3.56, 5.54, 9.59], [-1.18, 2.81, 12.8], [-3.54, 5.44, 12.8], [-1.18, 5.0, 13.37], [-3.54, 3.25, 13.37], [1.18, 6.01, 14.96], [-1.18, 2.25, 14.96], [-3.54, 2.69, 15.53], [3.54, 5.56, 15.53], [-1.18, 2.81, 18.72], [-3.54, 5.44, 18.72], [-1.18, 5.0, 19.29], [-3.54, 3.25, 19.29], [1.18, 6.01, 20.88], [-1.18, 2.25, 20.88], [-3.54, 2.69, 21.45], [3.54, 5.56, 21.45], [-1.17, 2.91, 24.64], [-3.55, 5.54, 24.63], [-1.2, 5.11, 25.21], [-3.56, 3.36, 25.22], [1.15, 6.1, 26.78], [-1.22, 2.38, 26.81], [-3.52, 2.78, 27.36], [3.55, 5.68, 27.35], [-8.91, 5.26, 41.13], [-6.81, 4.96, 39.97], [-8.91, 5.27, 38.67], [-6.81, 4.96, 37.42], [-8.91, 5.26, 36.17], [-6.81, 4.96, 34.9], [-8.9, 5.26, 33.65], [-6.8, 4.95, 32.38], [-8.89, 5.26, 31.11], [-6.8, 4.96, 29.89], [-2.08, 2.2, 41.13], [0.02, 1.9, 39.97], [-2.08, 2.21, 38.67], [0.02, 1.9, 37.42], [-2.08, 2.2, 36.17], [0.02, 1.9, 34.9], [-2.08, 2.21, 33.65], [0.02, 1.9, 32.39], [-2.08, 2.21, 31.1], [0.01, 1.9, 29.92], [-4.71, 4.65, 41.13], [-2.61, 4.35, 39.97], [-4.71, 4.65, 38.67], [-2.61, 4.34, 37.42], [-4.71, 4.65, 36.17], [-2.61, 4.34, 34.9], [-4.71, 4.65, 33.65], [-2.61, 4.34, 32.37], [-4.7, 4.66, 31.1], [-2.61, 4.34, 29.87], [-5.76, 8.93, 41.13], [-3.66, 8.62, 39.97], [-5.76, 8.93, 38.67], [-3.66, 8.62, 37.42], [-5.76, 8.93, 36.17], [-3.66, 8.62, 34.9], [-5.76, 8.93, 33.65], [-3.66, 8.62, 32.39], [-5.77, 8.93, 31.12], [-3.67, 8.64, 29.94], [1.06, 5.87, 41.13], [3.17, 5.57, 39.97], [1.07, 5.88, 38.67], [3.17, 5.57, 37.42], [1.07, 5.87, 36.17], [3.17, 5.57, 34.9], [1.07, 5.87, 33.65], [3.17, 5.57, 32.39], [1.07, 5.87, 31.11], [3.16, 5.55, 29.94], [-1.56, 8.32, 41.13], [-4.18, 2.51, 39.97], [-1.56, 8.32, 38.67], [-4.18, 2.51, 37.42], [-1.56, 8.32, 36.17], [-4.18, 2.51, 34.9], [-1.56, 8.32, 33.66], [-4.18, 2.51, 32.39], [-1.56, 8.32, 31.12], [-4.2, 2.52, 29.94], [-7.33, 7.1, 41.13], [-5.23, 6.79, 39.97], [-7.33, 7.1, 38.67], [-5.23, 6.79, 37.42], [-7.33, 7.1, 36.17], [-5.23, 6.79, 34.91], [-7.33, 7.1, 33.64], [-5.24, 6.79, 32.4], [-7.34, 7.1, 31.1], [-5.23, 6.8, 29.94], [-0.51, 4.04, 41.13], [1.59, 3.73, 39.97], [-0.51, 4.04, 38.67], [1.59, 3.73, 37.42], [-0.51, 4.04, 36.17], [1.59, 3.73, 34.9], [-0.51, 4.04, 33.65], [1.59, 3.74, 32.38], [-0.52, 4.04, 31.11], [1.57, 3.73, 29.9], [-3.13, 6.48, 41.13], [-1.03, 6.18, 39.97], [-3.13, 6.49, 38.67], [-1.03, 6.18, 37.42], [-3.13, 6.48, 36.17], [-1.03, 6.18, 34.91], [-3.13, 6.48, 33.65], [-1.03, 6.18, 32.4], [-3.14, 6.48, 31.11], [-1.04, 6.18, 29.96]], "relaxed_positions_A": [[-1.17, 8.29, 6.87], [-8.25, 5.42, 6.87], [-5.89, 4.98, 7.43], [-3.53, 8.73, 7.43], [-3.53, 5.99, 9.02], [-1.17, 7.73, 9.03], [-3.53, 8.17, 9.59], [-1.17, 5.54, 9.59], [-1.18, 8.31, 12.8], [-8.27, 5.44, 12.8], [-5.9, 5.0, 13.37], [-3.54, 8.76, 13.37], [-3.54, 6.01, 14.96], [-1.18, 7.75, 14.96], [-3.54, 8.2, 15.53], [-1.18, 5.56, 15.53], [-1.18, 8.31, 18.72], [-8.27, 5.44, 18.72], [-5.9, 5.0, 19.29], [-3.54, 8.76, 19.29], [-3.54, 6.01, 20.88], [-1.18, 7.75, 20.88], [-3.54, 8.2, 21.45], [-1.18, 5.56, 21.45], [-1.2, 8.43, 24.59], [-8.29, 5.56, 24.61], [-5.95, 5.1, 25.17], [-3.59, 8.88, 25.17], [-3.6, 6.1, 26.77], [-1.25, 7.87, 26.74], [-3.55, 8.29, 27.33], [-1.18, 5.69, 27.32], [-5.89, 8.29, 6.87], [1.19, 5.42, 6.87], [3.56, 4.98, 7.43], [1.19, 3.23, 7.43], [-8.26, 5.99, 9.02], [-5.89, 7.73, 9.03], [1.2, 2.67, 9.59], [-5.89, 5.54, 9.59], [-5.9, 8.31, 12.8], [1.18, 5.44, 12.8], [3.54, 5.0, 13.37], [1.18, 3.25, 13.37], [-8.27, 6.01, 14.96], [-5.9, 7.75, 14.96], [1.18, 2.69, 15.53], [-5.9, 5.56, 15.53], [-5.9, 8.31, 18.72], [1.18, 5.44, 18.72], [3.54, 5.0, 19.29], [1.18, 3.25, 19.29], [-8.27, 6.01, 20.88], [-5.9, 7.75, 20.88], [1.18, 2.69, 21.45], [-5.9, 5.56, 21.45], [-5.92, 8.42, 24.6], [1.17, 5.55, 24.59], [3.51, 5.11, 25.17], [1.14, 3.38, 25.17], [-8.32, 6.13, 26.76], [-5.96, 7.85, 26.76], [1.19, 2.81, 27.34], [-5.93, 5.67, 27.33], [-1.17, 2.79, 6.87], [-3.53, 5.42, 6.87], [-1.17, 4.98, 7.43], [-3.53, 3.23, 7.43], [1.19, 5.99, 9.02], [-1.17, 2.22, 9.03], [-3.53, 2.67, 9.59], [3.56, 5.54, 9.59], [-1.18, 2.81, 12.8], [-3.54, 5.44, 12.8], [-1.18, 5.0, 13.37], [-3.54, 3.25, 13.37], [1.18, 6.01, 14.96], [-1.18, 2.25, 14.96], [-3.54, 2.69, 15.53], [3.54, 5.56, 15.53], [-1.18, 2.81, 18.72], [-3.54, 5.44, 18.72], [-1.18, 5.0, 19.29], [-3.54, 3.25, 19.29], [1.18, 6.01, 20.88], [-1.18, 2.25, 20.88], [-3.54, 2.69, 21.45], [3.54, 5.56, 21.45], [-1.19, 2.92, 24.61], [-3.57, 5.55, 24.61], [-1.22, 5.11, 25.17], [-3.58, 3.37, 25.17], [1.14, 6.13, 26.73], [-1.23, 2.38, 26.77], [-3.55, 2.79, 27.33], [3.53, 5.69, 27.33], [-8.9, 5.25, 41.21], [-6.79, 4.95, 40.05], [-8.89, 5.26, 38.75], [-6.79, 4.95, 37.5], [-8.89, 5.25, 36.25], [-6.79, 4.95, 34.96], [-8.89, 5.25, 33.7], [-6.79, 4.94, 32.42], [-8.88, 5.25, 31.13], [-6.77, 4.96, 29.93], [-2.07, 2.2, 41.21], [0.03, 1.89, 40.05], [-2.07, 2.2, 38.75], [0.03, 1.89, 37.5], [-2.07, 2.2, 36.25], [0.03, 1.89, 34.97], [-2.07, 2.19, 33.7], [0.03, 1.89, 32.44], [-2.07, 2.19, 31.13], [0.02, 1.88, 29.96], [-4.7, 4.64, 41.21], [-2.6, 4.34, 40.05], [-4.69, 4.65, 38.75], [-2.6, 4.34, 37.5], [-4.69, 4.64, 36.25], [-2.6, 4.34, 34.96], [-4.69, 4.64, 33.7], [-2.6, 4.33, 32.42], [-4.69, 4.64, 31.14], [-2.6, 4.33, 29.93], [-5.75, 8.92, 41.21], [-3.65, 8.62, 40.05], [-5.74, 8.93, 38.75], [-3.65, 8.62, 37.5], [-5.74, 8.92, 36.25], [-3.65, 8.62, 34.97], [-5.75, 8.92, 33.7], [-3.65, 8.61, 32.43], [-5.75, 8.92, 31.13], [-3.65, 8.63, 29.96], [1.08, 5.87, 41.21], [3.18, 5.56, 40.05], [1.08, 5.87, 38.75], [3.18, 5.56, 37.5], [1.08, 5.87, 36.25], [3.18, 5.56, 34.97], [1.08, 5.86, 33.7], [3.18, 5.55, 32.43], [1.08, 5.85, 31.12], [3.18, 5.54, 29.96], [-1.55, 8.31, 41.21], [-4.17, 2.5, 40.05], [-1.54, 8.32, 38.75], [-4.17, 2.5, 37.5], [-1.55, 8.31, 36.25], [-4.17, 2.5, 34.97], [-1.55, 8.31, 33.7], [-4.17, 2.5, 32.44], [-1.54, 8.31, 31.13], [-4.17, 2.5, 29.96], [-7.32, 7.09, 41.21], [-5.22, 6.78, 40.05], [-7.32, 7.09, 38.75], [-5.22, 6.78, 37.5], [-7.32, 7.09, 36.25], [-5.22, 6.78, 34.97], [-7.32, 7.09, 33.7], [-5.22, 6.78, 32.44], [-7.32, 7.08, 31.13], [-5.22, 6.79, 29.97], [-0.5, 4.03, 41.21], [1.6, 3.73, 40.05], [-0.49, 4.04, 38.75], [1.6, 3.73, 37.5], [-0.5, 4.03, 36.25], [1.6, 3.72, 34.96], [-0.5, 4.03, 33.7], [1.6, 3.72, 32.42], [-0.5, 4.02, 31.14], [1.59, 3.71, 29.93], [-3.12, 6.48, 41.21], [-1.02, 6.17, 40.05], [-3.12, 6.48, 38.75], [-1.02, 6.17, 37.5], [-3.12, 6.48, 36.25], [-1.02, 6.17, 34.97], [-3.12, 6.48, 33.7], [-1.02, 6.17, 32.44], [-3.12, 6.47, 31.13], [-1.02, 6.16, 29.97]], "largest_force_eV_per_A": 0.015}, "run_times": ["structure search with the learned potential PET-MAD and D3 (186 atoms): 467 s on 16 vCPUs (AMD EPYC).", "r²SCAN+rVV10 potentials and edges of a bulk crystal in our DFT code (8 atoms): 3 s on 16 vCPUs (AMD EPYC).", "HSE06 band edges of a bulk crystal in our DFT code (8 atoms): 5 s on 16 vCPUs (AMD EPYC).", "r²SCAN+rVV10 relaxation of a slab in our DFT code, 3 runs (90 to 186 atoms): 191 to 886 s each on 16 vCPUs (Intel Xeon).", "r²SCAN+rVV10 single point of a slab in our DFT code (186 atoms): 886 s on 60 vCPUs (Intel Xeon).", "r²SCAN+rVV10 single point of a slab in our DFT code, 2 runs (90 to 96 atoms): 336 to 351 s each on 16 vCPUs (Intel Xeon)."]}